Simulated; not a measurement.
{"material": "amorphous Si₈₂Al₁₈ oxide", "family": "silicate, aluminate and oxynitride glasses", "design": {"Al": 18, "Mg": 0, "Sr": 0, "La": 0, "Y": 0, "Sc": 0, "Ta": 0, "Ti": 0, "nitrogen": 0}, "nominal_atomic_percent": {"Si": 28.18, "Al": 6.19, "O": 65.64}, "method": "One small cell of this glass, which a learned potential quenched from the melt. r²SCAN in the DFT code relaxed the atoms without spin, in a cell whose volume the potential had set, and HSE06 was run on the result. A gap lies between a cell's highest filled and lowest empty levels at Γ, so tail and defect states count. The formation energy is from the elements' crystals and O₂ and N₂ molecules, with no correction. The quench is many orders of magnitude faster than any real melt's, and the glass has no hydrogen or pores, so a deposited film may be denser or lighter. This composition may crystallise or unmix when it is really melted.", "check_against_measurements": "None of these values has been checked against measurements.", "atoms_in_the_cell": {"Al": 6, "O": 53, "Si": 22}, "shows_crystalline_order": false, "formation_energy_ev_per_atom": -2.945, "r2scan_gap_ev": 5.198, "hse06_gap_ev": 6.346, "relaxation": {"converged": true, "steps": 4, "energy_change_ev": -0.067, "largest_force_left_ev_per_angstrom": 0.041}, "structure_from_the_learned_potential": {"cubic_cell_side_angstrom": 10.605, "positions_angstrom": {"Al": [[4.665, 8.844, 0.044], [0.491, 5.037, 2.201], [3.887, 6.207, 7.108], [1.295, 6.676, 6.326], [7.609, 6.24, 4.111], [7.809, 1.825, 10.436]], "O": [[5.482, 7.978, 1.266], [1.699, 3.324, 9.537], [7.165, 1.882, 5.137], [9.821, 9.859, 8.42], [7.438, 7.552, 3.075], [3.903, 10.26, 0.698], [3.144, 9.355, 5.372], [6.509, 4.613, 9.676], [9.119, 0.842, 6.412], [9.258, 3.452, 5.861], [9.593, 9.825, 2.157], [7.515, 8.703, 8.178], [0.817, 8.064, 5.485], [1.234, 5.254, 3.778], [9.828, 3.799, 2.276], [4.967, 2.602, 6.173], [2.688, 3.562, 5.313], [8.955, 8.172, 10.39], [4.054, 3.679, 10.502], [1.147, 10.049, 3.772], [5.286, 2.782, 3.513], [0.468, 1.388, 2.06], [10.392, 6.478, 1.472], [0.185, 5.462, 6.788], [4.943, 0.513, 4.589], [8.723, 6.012, 5.329], [5.344, 7.057, 7.395], [2.076, 0.585, 9.598], [6.406, 5.068, 4.077], [0.968, 10.441, 6.427], [5.221, 8.683, 3.84], [5.815, 4.48, 1.593], [8.948, 5.567, 10.121], [3.857, 4.547, 7.506], [9.41, 1.712, 3.949], [8.588, 2.996, 9.494], [2.804, 5.84, 9.964], [6.95, 9.944, 2.159], [8.3, 4.971, 7.708], [5.233, 9.083, 9.082], [2.828, 2.085, 7.544], [0.279, 1.647, 8.151], [6.197, 2.232, 0.133], [8.515, 1.521, 1.523], [5.616, 9.402, 6.412], [2.882, 6.143, 5.567], [1.807, 4.405, 1.277], [2.394, 7.089, 7.77], [8.122, 10.531, 10.365], [1.299, 9.739, 1.108], [2.768, 8.488, 10.022], [0.487, 7.111, 9.584], [3.879, 5.003, 3.381]], "Si": [[5.631, 3.739, 0.153], [5.348, 4.351, 3.124], [9.759, 2.244, 2.487], [2.651, 4.939, 4.425], [1.748, 1.936, 8.732], [8.733, 2.023, 5.382], [4.715, 9.613, 5.073], [5.595, 1.945, 4.854], [2.063, 7.125, 9.383], [9.846, 6.794, 0.012], [0.522, 10.385, 2.347], [6.242, 8.494, 2.585], [8.292, 10.434, 1.481], [2.459, 10.067, 0.059], [3.568, 3.221, 6.668], [10.352, 0.367, 7.336], [5.915, 8.528, 7.757], [1.521, 9.471, 5.248], [8.091, 4.526, 9.237], [8.59, 9.246, 9.248], [9.299, 4.987, 6.422], [2.575, 4.296, 10.511]]}}, "structure_relaxed_by_dft": {"cubic_cell_side_angstrom": 10.605, "positions_angstrom": {"Al": [[4.656, 8.857, 0.061], [0.514, 5.042, 2.198], [3.886, 6.182, 7.118], [1.302, 6.651, 6.307], [7.587, 6.233, 4.131], [7.83, 1.849, 10.439]], "O": [[5.481, 7.977, 1.27], [1.7, 3.325, 9.537], [7.161, 1.896, 5.134], [9.807, 9.879, 8.41], [7.434, 7.536, 3.073], [3.892, 10.269, 0.705], [3.144, 9.353, 5.368], [6.518, 4.616, 9.681], [9.108, 0.846, 6.414], [9.258, 3.46, 5.862], [9.601, 9.816, 2.15], [7.495, 8.712, 8.179], [0.818, 8.043, 5.471], [1.225, 5.239, 3.792], [9.841, 3.801, 2.269], [4.971, 2.605, 6.188], [2.699, 3.558, 5.313], [8.956, 8.185, 10.392], [4.066, 3.67, 10.489], [1.141, 10.035, 3.771], [5.277, 2.782, 3.512], [0.478, 1.382, 2.065], [10.405, 6.49, 1.473], [0.188, 5.451, 6.8], [4.936, 0.523, 4.588], [8.742, 6.018, 5.313], [5.342, 7.051, 7.397], [2.067, 0.591, 9.605], [6.384, 5.068, 4.09], [0.957, 10.435, 6.411], [5.229, 8.689, 3.85], [5.827, 4.479, 1.594], [8.951, 5.574, 10.124], [3.845, 4.527, 7.529], [9.424, 1.711, 3.957], [8.612, 3.018, 9.501], [2.804, 5.841, 9.962], [6.956, 9.935, 2.15], [8.289, 4.986, 7.699], [5.205, 9.091, 9.087], [2.824, 2.062, 7.535], [0.278, 1.656, 8.136], [6.214, 2.233, 0.14], [8.534, 1.515, 1.519], [5.607, 9.41, 6.421], [2.893, 6.124, 5.57], [1.82, 4.4, 1.27], [2.388, 7.081, 7.766], [8.11, 10.542, 10.36], [1.302, 9.73, 1.107], [2.766, 8.484, 10.026], [0.48, 7.117, 9.579], [3.87, 4.994, 3.367]], "Si": [[5.645, 3.743, 0.154], [5.334, 4.346, 3.121], [9.783, 2.252, 2.496], [2.652, 4.924, 4.422], [1.753, 1.938, 8.73], [8.726, 2.033, 5.382], [4.716, 9.625, 5.077], [5.588, 1.958, 4.857], [2.059, 7.124, 9.375], [9.85, 6.804, 0.013], [0.526, 10.382, 2.346], [6.237, 8.491, 2.59], [8.299, 10.436, 1.485], [2.46, 10.068, 0.057], [3.56, 3.211, 6.668], [10.35, 0.377, 7.318], [5.889, 8.529, 7.763], [1.522, 9.45, 5.245], [8.09, 4.537, 9.232], [8.576, 9.251, 9.24], [9.298, 4.989, 6.425], [2.586, 4.297, 10.502]]}}, "run_times": ["a learned potential's quench at 7 K/ps in LAMMPS, 4 melts to a run, 4 runs (399 to 401 atoms): 4,444 to 4,492 s each on 4 vCPUs (AMD EPYC).", "a learned potential's quench of 6 small cells in LAMMPS (79 atoms): 210 s on 4 vCPUs (AMD EPYC).", "r²SCAN relaxation, 6 runs (79 to 81 atoms): 14 to 85 s each on 16 vCPUs (AMD EPYC, Intel Xeon).", "r²SCAN single point, 6 runs (79 to 81 atoms): 8 to 16 s each on 16 vCPUs (AMD EPYC).", "HSE06 single point, 6 runs (79 to 81 atoms): 15 to 22 s each on 16 vCPUs (AMD EPYC, Intel Xeon)."]}